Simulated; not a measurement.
{"material": "P-3m1 CaZn₂P₂(0001) on Fd-3m Si(111)", "family": "junctions of semiconductors and insulators", "design": {"substrate": "Si", "film": "CaZn2P2", "fit": 1}, "method": "One abrupt interface between two stoichiometric slabs in vacuum, at 0 K, with the film strained to the substrate. Indices are on the axes of each space group's standard setting. Each crystal was relaxed beforehand in r²SCAN+rVV10 in VASP. The learned potential PET-MAD ranked its faces and endings, and with D3 chose the arrangement, and but for magnetic metals and some other magnets set the film's thinning and inner displacements and each slab's far face, which DFT holds as they are. r²SCAN+rVV10 in our DFT code (PAW, 480 eV, dipole correction) relaxed up to 6 Å on each side of the interface, and the same atoms of each slab alone, for up to three pairs of endings. The values are those of the pair with the highest work of separation less the cost of its two cuts, which is the potential's less what the bare slabs gain in DFT. A bare slab of diamond, Si, Ge or SiC is then run again, as a single point, from parallel spins on its atoms that lack a fourth neighbour. If that lowers it by over 0.02 J/m², the joined cell is run from the same start. A cell that spin lowers by over 0.005 J/m², and leaves with a force of over 0.3 eV/Å, is relaxed again with it, and each cell's lowest state counts. That is done for the first pair of endings, and for any other that trails it by less than the first's bare slabs gain plus 0.15 J/m², and their ranking then counts each joined cell's gain too. Band edges are those of the unstrained bulk crystals in HSE06, plus any spin–orbit shift, lined up by the atoms' potentials in each slab's middle, and followed to the interface along any field there. The spin–orbit shifts of CaZn₂P₂ are from r²SCAN in VASP.", "check_against_measurements": {"summary": "The valence offsets were compared with published measurements on 103 pairs, whatever face was measured, and the conduction offsets on 40, many of them derived from measured gaps. They were 0.91 and 0.93 eV off (root mean square). Half of the valence offsets were within 0.38 eV, but 19 missed by over 1 eV, and the worst by 3.9 eV. Sorted afterwards, those with a face that is said to be made neutral by a partly filled plane, or with a warning of a field, did no better than predicting no change, and those with a gap of over 6 eV were about 1.2 eV off. The work and the dipole are unchecked. About a fifth of the library was added after this comparison: most of its magnets, ordered alloys and semimetals, every crystal of over 24 atoms, and those with Pr, Nd or a noble gas.", "properties": {"valence offset": {"bar": "missed, with a mean error in a change of 0.92 eV, against a bar of 0.35 and 1.76 for predicting no change", "least_change_taken_as_resolved": "0.95 eV"}, "conduction offset": {"bar": "missed, with a mean error in a change of 0.70 eV, against a bar of 0.35 and 1.42 for predicting no change", "least_change_taken_as_resolved": "0.95 eV"}}}, "known_limit": "Our DFT code often warns that a k-mesh, which is shifted off Γ, lacks the crystal's symmetry. For 107 bulk crystals with that warning, the HSE06 gaps were within 0.1 eV of VASP's. Its effect on the slabs is untested.", "warnings": ["Nothing tests how far the two crystals would react in time, or whether this interface could be grown. Other faces, endings or oxygen contents can give very different values."], "caution": "Some of these results are doubtful; see the notes after them.", "substrate": {"formula": "Si", "space_group": "Fd-3m", "lattice_lengths_A": [5.431, 5.431, 5.431], "face": "(111)", "cells_in_the_ending": 1, "outer_planes_before_relaxing": "Si, Si at 0.8 Å", "hse06_gap_eV": 1.12, "r2scan_rvv10_gap_without_spin_orbit_coupling_eV": 0.72, "spin_orbit_coupling_included": false, "bare_ionisation_energy_eV": 5.18, "bare_electron_affinity_eV": 4.07}, "film": {"formula": "CaZn2P2", "space_group": "P-3m1", "lattice_lengths_A": [4.004, 4.004, 6.79], "face": "(0001)", "cells_in_the_ending": 1, "outer_planes_before_relaxing": "Zn, P at 0.7 Å, Ca at 2.5 Å", "on_the_relaxed_bare_face": "each element's outermost atom lies at a depth of 0.0 Å for Zn, 0.4 Å for P and 2.4 Å for Ca", "note": "The lattice lengths are the unstrained crystal's, and the bare levels the strained film's.", "hse06_gap_eV": 1.5, "r2scan_rvv10_gap_without_spin_orbit_coupling_eV": 1.08, "spin_orbit_coupling_included": true, "bare_ionisation_energy_eV": 4.58, "bare_electron_affinity_eV": 3.08}, "fit": "1 cell of CaZn₂P₂(0001) on 1 of Si(111), with [1-210] along [10-1], in 12.8 Å² and 37 atoms; the film is strained by −4.1% and −4.1% in the plane and +2.5% along its normal", "values": {"valence_offset_eV": 0.02, "conduction_offset_eV": 0.4, "work_of_separation_J_per_m2": 1.45, "shortest_distance_across_A": 2.43, "interface_dipole_eV": -0.58, "alignment": "between types I and II, as the two valence edges are nearly level"}, "standard_errors": {}, "definitions": {"valence_offset_eV": "The film's valence edge less the substrate's.", "conduction_offset_eV": "The film's conduction edge less the substrate's.", "work_of_separation_J_per_m2": "The energy to part the interface into two relaxed slabs, with the film still strained.", "shortest_distance_across_A": "The shortest distance between an atom of the substrate and one of the film.", "interface_dipole_eV": "How far joining raises the film's levels against the substrate's, from where a common vacuum level puts them."}, "search": ["the learned potential PET-MAD, with D3's dispersion, relaxed 32 placings, and has a work of separation of 1.65 J/m² for this one", "Si ends, before relaxing and in one cell of its face, in Si, Si at 0.8 Å", "CaZn₂P₂ ends, before relaxing and in one cell of its face, in Zn, P at 0.7 Å, Ca at 2.5 Å", "the far face of Si, away from the interface, is capped with hydrogen, which the count of atoms includes"], "other_endings": [], "bonding": "shortest distance across 2.43 Å (Zn–Si, the film's atom first); contacts within 1.17 times their covalent radii and 0.7 Å of both atoms' shortest: Zn–Si 7.8 per nm² at 2.43 Å", "structure": {"cell_A": [[3.84, 0.0, 0.0], [-1.92, 3.326, 0.0], [0.0, 0.0, 67.2]], "symbols": "Si Si Si Si Si Si Si Si Si Si Si Si Si Si Si Si H Zn P Ca P Zn Zn P Ca P Zn Zn P Ca P Zn Zn P Ca P Zn", "substrate_atoms": 17, "positions_from_the_learned_potential_A": [[0.01, 0.0, 8.91], [1.93, 1.11, 9.66], [1.93, 1.11, 12.01], [0.01, 2.22, 12.79], [-0.0, 2.22, 15.14], [0.0, 0.0, 15.92], [0.0, 0.0, 18.28], [1.92, 1.11, 19.06], [1.92, 1.11, 21.41], [0.0, 2.22, 22.2], [0.0, 2.22, 24.55], [0.0, 0.0, 25.33], [1.91, 3.32, 27.68], [1.91, 1.1, 28.47], [1.9, 1.1, 30.83], [-0.02, 2.21, 31.61], [0.01, 0.01, 7.41], [1.89, 3.32, 59.79], [-0.03, 2.21, 59.36], [1.89, 1.1, 57.42], [1.89, 3.32, 55.61], [-0.03, 2.21, 54.85], [1.89, 3.32, 53.08], [-0.03, 2.21, 52.31], [1.89, 1.1, 50.49], [1.89, 3.32, 48.66], [-0.03, 2.21, 47.9], [1.89, 3.32, 46.12], [-0.03, 2.21, 45.36], [1.89, 1.1, 43.53], [1.89, 3.32, 41.7], [-0.03, 2.21, 40.94], [1.89, 3.32, 39.16], [-0.03, 2.21, 38.44], [1.89, 1.1, 36.52], [1.89, 3.31, 34.75], [-0.03, 2.21, 34.0]], "relaxed_positions_A": [[0.01, 0.0, 8.91], [1.93, 1.11, 9.66], [1.93, 1.11, 12.01], [0.01, 2.22, 12.79], [0.0, 2.22, 15.14], [0.0, 0.0, 15.92], [0.0, 0.0, 18.28], [1.92, 1.11, 19.06], [1.92, 1.11, 21.41], [0.0, 2.22, 22.2], [0.0, 2.22, 24.55], [0.0, 0.0, 25.33], [1.91, 3.33, 27.69], [1.91, 1.11, 28.47], [1.92, 1.1, 30.83], [-0.01, 2.21, 31.56], [0.01, 0.01, 7.41], [1.92, 3.3, 59.74], [0.0, 2.19, 59.31], [1.92, 1.09, 57.37], [1.92, 3.3, 55.56], [0.0, 2.2, 54.8], [1.92, 3.31, 53.03], [0.0, 2.2, 52.26], [1.92, 1.09, 50.44], [1.92, 3.31, 48.61], [0.0, 2.2, 47.85], [1.92, 3.31, 46.07], [0.0, 2.2, 45.31], [1.92, 1.09, 43.48], [1.92, 3.31, 41.65], [0.0, 2.2, 40.89], [1.92, 3.31, 39.11], [-0.0, 2.2, 38.37], [1.92, 1.09, 36.5], [1.92, 3.31, 34.68], [-0.0, 2.2, 33.99]], "largest_force_eV_per_A": 0.04}, "spins_of_the_dangling_bonds": ["from a start with parallel spins, and in our DFT code's spheres, the one atom with a dangling bond on Si's joining face keeps 0.24 µB when it's bare, and next to none in the joined cell", "spin on the dangling bonds of its joining face lowers Si's bare slab by 0.20 J/m², once it's relaxed again", "starting the dangling bonds with spin lowers the joined cell by next to nothing"], "notes_on_the_results": {"warnings": ["Alone, the slab of Si isn't fully reconstructed, and only its spins keep states out of the depths of its gap. Its bare levels, the dipole and the work may therefore be far from a real surface's, and so may the line-up where the crystals hardly bond.", "The slab of CaZn₂P₂ carries a field, by which its levels are put 0.14 eV higher at the interface than in its middle. The values are less sure for that.", "In the slab of CaZn₂P₂, the elements' potentials have shifted from the bulk's by amounts that differ by 0.30 eV, and their mean places its edges.", "The joined cell has next to no gap in r²SCAN, so the offsets depend on how the states there are filled.", "The dangling bonds' spins were started only in the collinear ways that the method names, on structures that were found without them. r²SCAN often favours magnetism too much, and the real face may have none."]}, "run_times": ["structure search with the learned potential PET-MAD and D3 (37 atoms): 74 s on 16 vCPUs (Intel Xeon).", "r²SCAN+rVV10 potentials and edges of a bulk crystal in our DFT code, 2 runs (2 to 5 atoms): 5 to 6 s each on 16 vCPUs (AMD EPYC, Intel Xeon).", "HSE06 band edges of a bulk crystal in our DFT code, 2 runs (2 to 5 atoms): 6 to 8 s each on 16 vCPUs (AMD EPYC, Intel Xeon).", "r²SCAN+rVV10 relaxation of a slab in our DFT code, 3 runs (17 to 37 atoms): 32 to 78 s each on 16 vCPUs (AMD EPYC).", "r²SCAN+rVV10 single point of a slab in our DFT code, 3 runs (17 to 37 atoms): 10 to 40 s each on 16 vCPUs (AMD EPYC, Intel Xeon).", "r²SCAN+rVV10 single point of a slab, from further starts of its spins, in our DFT code, 3 runs (17 to 37 atoms): 17 to 107 s each on 16 vCPUs (Intel Xeon).", "r²SCAN+rVV10 relaxation of a slab, from further starts of its spins, in our DFT code (17 atoms): 103 s on 16 vCPUs (Intel Xeon).", "HSE06 band edges of Si, at listed points and over the zone, in our DFT code (2 atoms): 7 s on 16 vCPUs (AMD EPYC).", "HSE06 band edges of CaZn₂P₂, at listed points and over the zone, in our DFT code (5 atoms): 12 s on 16 vCPUs (Intel Xeon)."]}